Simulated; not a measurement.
{"material": "P2₁3 RuSi(100) on P2₁/c Ba₃As₁₄(001)", "family": "junctions of semiconductors and insulators", "design": {"substrate": "Ba3As14", "film": "RuSi", "fit": 1}, "method": "One abrupt interface between two stoichiometric slabs in vacuum, at 0 K, with the film strained to the substrate. Indices are on the axes of each space group's standard setting. Each crystal was relaxed beforehand in r²SCAN+rVV10 in VASP. The learned potential PET-MAD ranked its faces and endings, and with D3 chose the arrangement, and but for magnetic metals and some other magnets set the film's thinning and inner displacements and each slab's far face, which DFT holds as they are. r²SCAN+rVV10 in our DFT code (PAW, 480 eV, dipole correction) relaxed up to 6 Å on each side of the interface, and the same atoms of each slab alone, for up to three pairs of endings. The values are those of the pair with the highest work of separation less the cost of its two cuts, which is the potential's less what the bare slabs gain in DFT. Band edges are those of the unstrained bulk crystals in HSE06, plus any spin–orbit shift from r²SCAN in VASP, lined up by the atoms' potentials in each slab's middle, and followed to the interface along any field there.", "check_against_measurements": {"summary": "The valence offsets were compared with published measurements on 103 pairs, whatever face was measured, and the conduction offsets on 40, many of them derived from measured gaps. They were 0.91 and 0.93 eV off (root mean square). Half of the valence offsets were within 0.38 eV, but 19 missed by over 1 eV, and the worst by 3.9 eV. Sorted afterwards, those with a face that is said to be made neutral by a partly filled plane, or with a warning of a field, did no better than predicting no change, and those with a gap of over 6 eV were about 1.2 eV off. The work and the dipole are unchecked. About a fifth of the library was added after this comparison: most of its magnets, ordered alloys and semimetals, every crystal of over 24 atoms, and those with Pr, Nd or a noble gas.", "properties": {"valence offset": {"bar": "missed, with a mean error in a change of 0.92 eV, against a bar of 0.35 and 1.76 for predicting no change", "least_change_taken_as_resolved": "0.95 eV"}, "conduction offset": {"bar": "missed, with a mean error in a change of 0.70 eV, against a bar of 0.35 and 1.42 for predicting no change", "least_change_taken_as_resolved": "0.95 eV"}}}, "warnings": ["Only those faces of Ba₃As₁₄ that have small cells were tried, so it may have one of lower energy.", "Nothing tests how far the two crystals would react in time, or whether this interface could be grown. Other faces, endings or oxygen contents can give very different values."], "caution": "Some of these results are doubtful; see the notes after them.", "substrate": {"formula": "Ba3As14", "space_group": "P2_1/c", "lattice_lengths_A": [6.878, 13.681, 12.175], "face": "(001)", "cells_in_the_ending": 1, "outer_planes_before_relaxing": "As₂, As₂ at 0.5 Å, As at 1.5 Å, BaAs at 2.4 Å (the cut goes through a plane of BaAs₃, and leaves it partly filled, with As₂)", "on_the_relaxed_bare_face": "each element's outermost atom lies at a depth of 0.0 Å for As and 2.5 Å for Ba", "hse06_gap_eV": 1.76, "r2scan_rvv10_gap_without_spin_orbit_coupling_eV": 1.4, "spin_orbit_coupling_included": true, "bare_ionisation_energy_eV": 6.02, "bare_electron_affinity_eV": 4.26}, "film": {"formula": "RuSi", "space_group": "P2_13", "lattice_lengths_A": [4.701, 4.701, 4.701], "face": "(100)", "cells_in_the_ending": 1, "outer_planes_before_relaxing": "RuSi, RuSi at 1.1 Å, RuSi at 2.4 Å", "on_the_relaxed_bare_face": "each element's outermost atom lies at a depth of 0.0 Å for Ru and 0.0 Å for Si", "note": "The lattice lengths are the unstrained crystal's, and the bare levels the strained film's.", "hse06_gap_eV": 0.7, "r2scan_rvv10_gap_without_spin_orbit_coupling_eV": 0.3, "spin_orbit_coupling_included": true, "bare_ionisation_energy_eV": 5.01, "bare_electron_affinity_eV": 4.31}, "fit": "4 cells of RuSi(100) on 1 of Ba₃As₁₄(001), with [011] along [100], in 94.1 Å² and 245 atoms; the film is strained by +3.5% and +2.9% in the plane and −3.1% along its normal", "values": {"valence_offset_eV": 0.91, "conduction_offset_eV": -0.15, "work_of_separation_J_per_m2": 1.28, "shortest_distance_across_A": 2.39, "interface_dipole_eV": -0.1, "alignment": "straddling (type I), with the lower conduction edge in RuSi and the higher valence edge in RuSi"}, "standard_errors": {}, "definitions": {"valence_offset_eV": "The film's valence edge less the substrate's.", "conduction_offset_eV": "The film's conduction edge less the substrate's.", "work_of_separation_J_per_m2": "The energy to part the interface into two relaxed slabs, with the film still strained.", "shortest_distance_across_A": "The shortest distance between an atom of the substrate and one of the film.", "interface_dipole_eV": "How far joining raises the film's levels against the substrate's, from where a common vacuum level puts them."}, "search": ["the learned potential PET-MAD, with D3's dispersion, relaxed 32 placings, and has a work of separation of 1.39 J/m² for this one", "Ba₃As₁₄ ends, before relaxing and in one cell of its face, in As₂, As₂ at 0.5 Å, As at 1.5 Å, BaAs at 2.4 Å (the cut goes through a plane of BaAs₃, and leaves it partly filled, with As₂)", "RuSi ends, before relaxing and in one cell of its face, in RuSi, RuSi at 1.1 Å, RuSi at 2.4 Å", "RuSi is chiral, and the search may have laid it in either hand"], "other_endings": [], "bonding": "shortest distance across 2.39 Å (Si–As, the film's atom first); contacts within 1.17 times their covalent radii and 0.7 Å of both atoms' shortest: Si–As 2.1 per nm² at 2.39–2.45 Å, Ru–As 9.6 per nm² at 2.40–2.97 Å, Si–Ba 1.1 per nm² at 3.31 Å", "structure": {"cell_A": [[6.878, 0.0, 0.0], [0.0, 13.681, 0.0], [0.0, 0.0, 64.0]], "symbols": "As As As As As Ba As As Ba As As Ba As As As As As As As As As As Ba As As Ba As As Ba As As As As As As As As As As Ba As As Ba As As Ba As As As As As As As As As As Ba As As Ba As As Ba As As As As As As As As As As Ba As As Ba As As Ba As As As As As Ru Si Si Ru Ru Si Si Ru Ru Si Si Ru Ru Si Si Ru Ru Si Si Ru Ru Si Si Ru Ru Si Si Ru Ru Si Si Ru Ru Si Si Ru Ru Si Si Ru Ru Si Si Ru Ru Si Si Ru Ru Si Si Ru Ru Si Si Ru Ru Si Si Ru Ru Si Si Ru Ru Si Si Ru Ru Si Si Ru Ru Si Si Ru Ru Si Si Ru Ru Si Si Ru Ru Si Si Ru Ru Si Si Ru Ru Si Si Ru Ru Si Si Ru Ru Si Si Ru Ru Si Si Ru Ru Si Si Ru Ru Si Si Ru Ru Si Si Ru Ru Si Si Ru Ru Si Si Ru Ru Si Si Ru Ru Si Si Ru Ru Si Si Ru Ru Si Si Ru Ru Si Si Ru Ru Si Si Ru Ru Si Si Ru Ru Si Si Ru", "substrate_atoms": 85, "positions_from_the_learned_potential_A": [[4.5, 4.13, 7.52], [2.94, 2.39, 7.27], [6.38, 0.87, 7.88], [4.13, 0.27, 7.59], [6.06, 3.02, 8.97], [2.2, 4.53, 9.84], [2.97, 1.21, 9.56], [4.57, 2.4, 10.83], [0.15, 0.08, 11.0], [2.19, 11.07, 11.3], [3.77, 12.56, 12.29], [4.75, 9.08, 12.62], [0.85, 3.05, 12.42], [6.14, 4.86, 12.45], [2.92, 6.11, 12.81], [0.65, 6.89, 12.89], [0.81, 10.69, 13.27], [2.56, 3.9, 13.87], [2.63, 0.05, 14.21], [0.4, 12.86, 14.31], [4.06, 11.73, 14.68], [2.52, 9.88, 14.76], [5.49, 2.14, 14.79], [6.44, 5.76, 14.8], [1.14, 4.29, 15.82], [3.39, 6.84, 16.08], [5.64, 9.39, 16.34], [0.34, 7.92, 17.36], [1.29, 11.55, 17.36], [4.27, 3.81, 17.4], [2.72, 1.95, 17.47], [6.39, 0.82, 17.85], [4.15, 13.63, 17.95], [4.25, 9.83, 18.3], [5.99, 2.99, 18.89], [6.09, 6.79, 19.24], [3.85, 7.66, 19.35], [0.64, 8.79, 19.72], [5.97, 10.65, 19.79], [2.07, 4.7, 19.83], [3.02, 1.08, 19.84], [4.59, 2.55, 20.85], [6.85, 0.0, 21.11], [2.22, 11.13, 21.37], [3.8, 12.6, 22.39], [4.74, 8.98, 22.4], [0.84, 3.04, 22.43], [6.18, 4.89, 22.51], [2.96, 6.02, 22.88], [0.73, 6.89, 22.98], [0.82, 10.69, 23.33], [2.57, 3.85, 23.93], [2.67, 0.05, 24.28], [0.43, 12.86, 24.38], [4.09, 11.73, 24.75], [2.55, 9.88, 24.83], [5.53, 2.14, 24.86], [6.47, 5.76, 24.87], [1.17, 4.29, 25.89], [3.42, 6.84, 26.15], [5.68, 9.39, 26.41], [0.37, 7.92, 27.42], [1.32, 11.55, 27.43], [4.3, 3.81, 27.47], [2.75, 1.95, 27.54], [6.42, 0.82, 27.91], [4.15, 13.67, 28.08], [4.28, 9.77, 28.41], [6.0, 2.98, 28.97], [6.22, 6.77, 29.34], [3.96, 7.58, 29.49], [0.78, 8.84, 29.73], [6.04, 10.62, 29.86], [2.09, 4.55, 29.66], [3.04, 1.14, 29.97], [4.67, 2.59, 31.0], [6.72, 13.56, 31.2], [2.06, 10.9, 31.77], [3.54, 12.76, 31.96], [5.45, 8.73, 32.44], [0.72, 11.34, 33.81], [3.13, 0.95, 33.56], [0.63, 1.23, 34.02], [4.74, 11.66, 33.96], [2.92, 8.72, 34.41], [5.12, 4.06, 56.73], [2.75, 2.84, 56.71], [3.46, 5.82, 56.06], [4.47, 1.24, 55.91], [3.42, 3.77, 54.61], [2.4, 1.25, 54.59], [5.18, 1.82, 53.73], [0.9, 2.93, 53.61], [5.26, 3.82, 52.43], [2.92, 2.96, 52.3], [3.51, 5.8, 51.46], [4.36, 1.28, 51.34], [3.47, 3.8, 50.16], [2.35, 1.23, 50.04], [5.2, 1.82, 49.18], [0.91, 2.93, 49.06], [5.25, 3.82, 47.87], [2.92, 2.97, 47.76], [3.51, 5.8, 46.91], [4.36, 1.28, 46.78], [3.47, 3.8, 45.6], [2.35, 1.23, 45.48], [5.2, 1.82, 44.63], [0.91, 2.93, 44.51], [5.25, 3.82, 43.32], [2.92, 2.97, 43.21], [3.51, 5.8, 42.35], [4.36, 1.28, 42.23], [3.47, 3.8, 41.04], [2.35, 1.23, 40.92], [5.22, 1.83, 40.1], [0.91, 2.9, 39.97], [5.26, 3.83, 38.79], [2.93, 3.02, 38.68], [3.48, 5.78, 37.8], [4.42, 1.32, 37.8], [3.53, 3.74, 36.49], [2.4, 1.37, 36.41], [5.27, 2.09, 35.72], [0.68, 3.02, 35.59], [5.12, 10.91, 56.73], [2.75, 9.69, 56.71], [3.46, 12.66, 56.06], [4.47, 8.08, 55.91], [3.42, 10.61, 54.61], [2.4, 8.09, 54.59], [5.18, 8.66, 53.73], [0.9, 9.77, 53.61], [5.26, 10.66, 52.43], [2.92, 9.8, 52.3], [3.51, 12.64, 51.46], [4.36, 8.12, 51.34], [3.47, 10.64, 50.16], [2.35, 8.07, 50.04], [5.2, 8.66, 49.18], [0.91, 9.77, 49.06], [5.25, 10.66, 47.87], [2.92, 9.81, 47.76], [3.51, 12.64, 46.91], [4.36, 8.12, 46.78], [3.47, 10.64, 45.6], [2.35, 8.07, 45.48], [5.2, 8.66, 44.63], [0.91, 9.77, 44.51], [5.25, 10.66, 43.32], [2.92, 9.81, 43.21], [3.51, 12.64, 42.35], [4.36, 8.12, 42.23], [3.47, 10.64, 41.04], [2.35, 8.07, 40.92], [5.19, 8.67, 40.06], [0.92, 9.76, 39.93], [5.24, 10.72, 38.72], [2.9, 9.94, 38.56], [3.54, 12.64, 37.78], [4.31, 8.21, 37.77], [3.67, 10.62, 36.22], [2.16, 7.76, 36.49], [5.34, 8.79, 35.73], [0.8, 9.56, 35.52], [1.68, 0.64, 56.73], [6.19, 13.11, 56.71], [0.02, 2.4, 56.06], [1.03, 11.5, 55.91], [6.86, 0.35, 54.61], [5.84, 11.51, 54.59], [1.74, 12.08, 53.73], [4.34, 13.19, 53.61], [1.82, 0.4, 52.43], [6.36, 13.22, 52.3], [0.07, 2.38, 51.46], [0.92, 11.54, 51.34], [0.03, 0.38, 50.16], [5.79, 11.49, 50.04], [1.76, 12.08, 49.18], [4.35, 13.19, 49.06], [1.81, 0.4, 47.87], [6.36, 13.23, 47.76], [0.07, 2.38, 46.91], [0.92, 11.54, 46.78], [0.03, 0.38, 45.6], [5.79, 11.49, 45.48], [1.76, 12.08, 44.63], [4.35, 13.19, 44.51], [1.81, 0.4, 43.32], [6.36, 13.23, 43.21], [0.07, 2.38, 42.35], [0.92, 11.54, 42.23], [0.03, 0.38, 41.04], [5.79, 11.49, 40.92], [1.78, 12.07, 40.07], [4.36, 13.18, 39.96], [1.81, 0.39, 38.77], [6.39, 13.19, 38.66], [0.06, 2.33, 37.81], [1.06, 11.53, 37.66], [0.14, 0.29, 36.42], [5.91, 11.58, 36.41], [1.95, 12.48, 35.61], [4.17, 13.45, 35.49], [1.68, 7.49, 56.73], [6.19, 6.26, 56.71], [0.02, 9.24, 56.06], [1.03, 4.66, 55.91], [6.86, 7.19, 54.61], [5.84, 4.67, 54.59], [1.74, 5.24, 53.73], [4.34, 6.35, 53.61], [1.82, 7.24, 52.43], [6.36, 6.38, 52.3], [0.07, 9.22, 51.46], [0.92, 4.7, 51.34], [0.03, 7.22, 50.16], [5.79, 4.65, 50.04], [1.76, 5.24, 49.18], [4.35, 6.35, 49.06], [1.81, 7.24, 47.87], [6.36, 6.39, 47.76], [0.07, 9.22, 46.91], [0.92, 4.7, 46.78], [0.03, 7.22, 45.6], [5.79, 4.65, 45.48], [1.76, 5.24, 44.63], [4.35, 6.35, 44.51], [1.81, 7.24, 43.32], [6.36, 6.39, 43.21], [0.07, 9.22, 42.35], [0.92, 4.7, 42.23], [0.03, 7.22, 41.04], [5.79, 4.65, 40.92], [1.78, 5.22, 40.1], [4.32, 6.35, 39.96], [1.77, 7.22, 38.8], [6.33, 6.34, 38.71], [0.05, 9.15, 37.81], [0.95, 4.69, 37.82], [6.81, 7.0, 36.54], [5.77, 4.69, 36.3], [1.79, 5.29, 35.64], [3.97, 6.54, 35.57]], "relaxed_positions_A": [[4.5, 4.13, 7.52], [2.94, 2.39, 7.27], [6.38, 0.87, 7.88], [4.13, 0.27, 7.59], [6.06, 3.02, 8.97], [2.2, 4.53, 9.84], [2.97, 1.21, 9.56], [4.57, 2.4, 10.83], [0.15, 0.08, 11.0], [2.19, 11.07, 11.3], [3.77, 12.56, 12.29], [4.75, 9.08, 12.62], [0.85, 3.05, 12.42], [6.14, 4.86, 12.45], [2.92, 6.11, 12.81], [0.65, 6.89, 12.89], [0.81, 10.69, 13.27], [2.56, 3.9, 13.87], [2.63, 0.05, 14.21], [0.4, 12.86, 14.31], [4.06, 11.73, 14.68], [2.52, 9.88, 14.76], [5.49, 2.14, 14.79], [6.44, 5.76, 14.8], [1.14, 4.29, 15.82], [3.39, 6.84, 16.08], [5.64, 9.39, 16.34], [0.34, 7.92, 17.36], [1.29, 11.55, 17.36], [4.27, 3.81, 17.4], [2.72, 1.95, 17.47], [6.39, 0.82, 17.85], [4.15, 13.63, 17.95], [4.25, 9.83, 18.3], [5.99, 2.99, 18.89], [6.09, 6.79, 19.24], [3.85, 7.66, 19.35], [0.64, 8.79, 19.72], [5.97, 10.65, 19.79], [2.07, 4.7, 19.83], [3.02, 1.08, 19.84], [4.59, 2.55, 20.85], [6.85, 0.0, 21.11], [2.22, 11.13, 21.37], [3.8, 12.6, 22.39], [4.74, 8.98, 22.4], [0.84, 3.04, 22.43], [6.18, 4.89, 22.51], [2.96, 6.02, 22.88], [0.73, 6.89, 22.98], [0.82, 10.69, 23.33], [2.57, 3.85, 23.93], [2.67, 0.05, 24.28], [0.43, 12.86, 24.38], [4.09, 11.73, 24.75], [2.55, 9.88, 24.83], [5.53, 2.14, 24.86], [6.47, 5.76, 24.87], [1.17, 4.29, 25.89], [3.42, 6.84, 26.15], [5.68, 9.39, 26.41], [0.37, 7.92, 27.42], [1.32, 11.55, 27.43], [4.3, 3.81, 27.47], [2.75, 1.95, 27.54], [6.42, 0.82, 27.91], [4.16, 13.67, 28.06], [4.28, 9.74, 28.41], [6.03, 2.98, 28.95], [6.21, 6.76, 29.31], [3.94, 7.55, 29.46], [0.76, 8.83, 29.74], [6.03, 10.63, 29.83], [2.13, 4.54, 29.77], [3.09, 1.1, 29.97], [4.71, 2.59, 30.97], [6.73, 13.55, 31.22], [2.04, 10.93, 31.7], [3.6, 12.73, 31.91], [5.34, 8.83, 32.46], [0.75, 11.33, 33.8], [3.13, 0.91, 33.53], [0.66, 1.2, 34.03], [4.8, 11.75, 33.9], [2.82, 8.74, 34.44], [5.11, 4.06, 56.77], [2.73, 2.84, 56.75], [3.44, 5.81, 56.11], [4.46, 1.23, 55.96], [3.4, 3.76, 54.65], [2.38, 1.24, 54.63], [5.17, 1.81, 53.78], [0.88, 2.92, 53.66], [5.24, 3.81, 52.48], [2.9, 2.95, 52.35], [3.5, 5.79, 51.51], [4.34, 1.27, 51.39], [3.45, 3.79, 50.2], [2.33, 1.22, 50.08], [5.18, 1.81, 49.23], [0.9, 2.92, 49.11], [5.23, 3.81, 47.92], [2.9, 2.96, 47.81], [3.5, 5.79, 46.95], [4.34, 1.27, 46.83], [3.45, 3.79, 45.64], [2.33, 1.22, 45.53], [5.18, 1.81, 44.67], [0.9, 2.92, 44.55], [5.23, 3.81, 43.36], [2.9, 2.96, 43.25], [3.5, 5.79, 42.4], [4.34, 1.27, 42.27], [3.45, 3.79, 41.09], [2.33, 1.22, 40.97], [5.21, 1.81, 40.13], [0.9, 2.88, 40.01], [5.25, 3.82, 38.84], [2.91, 3.04, 38.68], [3.44, 5.78, 37.82], [4.37, 1.32, 37.81], [3.55, 3.76, 36.5], [2.38, 1.35, 36.4], [5.28, 2.08, 35.73], [0.68, 3.03, 35.58], [5.11, 10.9, 56.77], [2.73, 9.68, 56.75], [3.44, 12.65, 56.11], [4.46, 8.07, 55.96], [3.4, 10.6, 54.65], [2.38, 8.08, 54.63], [5.17, 8.65, 53.78], [0.88, 9.76, 53.66], [5.24, 10.66, 52.48], [2.9, 9.79, 52.35], [3.5, 12.63, 51.51], [4.34, 8.11, 51.39], [3.45, 10.63, 50.2], [2.33, 8.06, 50.08], [5.18, 8.65, 49.23], [0.9, 9.76, 49.11], [5.23, 10.65, 47.92], [2.9, 9.8, 47.81], [3.5, 12.63, 46.95], [4.34, 8.11, 46.83], [3.45, 10.63, 45.64], [2.33, 8.06, 45.53], [5.18, 8.65, 44.67], [0.9, 9.76, 44.55], [5.23, 10.65, 43.36], [2.9, 9.8, 43.25], [3.5, 12.63, 42.4], [4.34, 8.11, 42.27], [3.45, 10.63, 41.09], [2.33, 8.06, 40.97], [5.18, 8.65, 40.11], [0.9, 9.75, 39.98], [5.24, 10.69, 38.8], [2.88, 9.91, 38.59], [3.54, 12.68, 37.79], [4.29, 8.18, 37.81], [3.6, 10.64, 36.38], [2.14, 7.75, 36.51], [5.31, 8.74, 35.77], [0.72, 9.58, 35.59], [1.67, 0.63, 56.77], [6.17, 13.1, 56.75], [0.0, 2.39, 56.11], [1.02, 11.49, 55.96], [6.84, 0.34, 54.65], [5.82, 11.5, 54.63], [1.73, 12.07, 53.78], [4.32, 13.18, 53.66], [1.8, 0.39, 52.48], [6.34, 13.21, 52.35], [0.06, 2.37, 51.51], [0.9, 11.53, 51.39], [0.01, 0.37, 50.2], [5.77, 11.48, 50.08], [1.75, 12.07, 49.23], [4.34, 13.18, 49.11], [1.79, 0.39, 47.92], [6.34, 13.22, 47.81], [0.06, 2.37, 46.95], [0.9, 11.53, 46.83], [0.01, 0.37, 45.64], [5.77, 11.48, 45.53], [1.75, 12.07, 44.67], [4.34, 13.18, 44.55], [1.79, 0.39, 43.36], [6.34, 13.22, 43.25], [0.06, 2.37, 42.4], [0.9, 11.53, 42.27], [0.01, 0.37, 41.09], [5.77, 11.48, 40.97], [1.76, 12.06, 40.1], [4.35, 13.17, 40.0], [1.79, 0.37, 38.81], [6.36, 13.21, 38.67], [0.05, 2.37, 37.81], [0.99, 11.52, 37.7], [0.12, 0.32, 36.46], [5.86, 11.5, 36.41], [1.93, 12.47, 35.62], [4.19, 13.47, 35.49], [1.67, 7.48, 56.77], [6.17, 6.26, 56.75], [0.0, 9.23, 56.11], [1.02, 4.65, 55.96], [6.84, 7.18, 54.65], [5.82, 4.66, 54.63], [1.73, 5.23, 53.78], [4.32, 6.34, 53.66], [1.8, 7.24, 52.48], [6.34, 6.37, 52.35], [0.06, 9.21, 51.51], [0.9, 4.69, 51.39], [0.01, 7.21, 50.2], [5.77, 4.64, 50.08], [1.75, 5.23, 49.23], [4.34, 6.34, 49.11], [1.79, 7.23, 47.92], [6.34, 6.38, 47.81], [0.06, 9.21, 46.95], [0.9, 4.69, 46.83], [0.01, 7.21, 45.64], [5.77, 4.64, 45.53], [1.75, 5.23, 44.67], [4.34, 6.34, 44.55], [1.79, 7.23, 43.36], [6.34, 6.38, 43.25], [0.06, 9.21, 42.4], [0.9, 4.69, 42.27], [0.01, 7.21, 41.09], [5.77, 4.64, 40.97], [1.76, 5.21, 40.12], [4.31, 6.33, 40.0], [1.75, 7.23, 38.85], [6.33, 6.3, 38.75], [0.0, 9.12, 37.87], [0.96, 4.68, 37.85], [6.8, 6.99, 36.58], [5.8, 4.68, 36.3], [1.78, 5.28, 35.65], [3.96, 6.56, 35.56]], "largest_force_eV_per_A": 0.045}, "notes_on_the_results": {"warnings": ["Alone, the slab of Ba₃As₁₄ has states deep in its gap, as a face that isn't fully reconstructed does. Its bare levels, the dipole and the work may therefore be far from a real surface's, and so may the line-up where the crystals hardly bond.", "Alone, the slab of RuSi has states deep in its gap, as a face that isn't fully reconstructed does. Its bare levels, the dipole and the work may therefore be far from a real surface's, and so may the line-up where the crystals hardly bond.", "The joined cell has next to no gap in r²SCAN, so the offsets depend on how the states there are filled.", "The joined cell has rearranged, moving an atom of As in Ba₃As₁₄ by 2.1 Å, and another search could end elsewhere.", "The crystals have begun to react or mix, and the values include that. These atoms have lost at least half of their shortest bonds to their own crystal, and are bonded to the other: 1 As of Ba₃As₁₄ (from As to Ru) and 1 As of Ba₃As₁₄ (from As to Si)."]}, "run_times": ["structure search with the learned potential PET-MAD and D3 (245 atoms): 770 s on 16 vCPUs (AMD EPYC).", "r²SCAN+rVV10 potentials and edges of a bulk crystal in our DFT code, 2 runs (8 to 34 atoms): 6 to 16 s each on 16 vCPUs (AMD EPYC).", "HSE06 band edges of a bulk crystal in our DFT code (34 atoms): 66 s on 60 vCPUs (Intel Xeon).", "HSE06 band edges of a bulk crystal in our DFT code (8 atoms): 9 s on 16 vCPUs (AMD EPYC).", "r²SCAN+rVV10 relaxation of a slab in our DFT code, 3 runs (85 to 245 atoms): 275 to 2,191 s each on 16 vCPUs (Intel Xeon).", "r²SCAN+rVV10 single point of a slab in our DFT code (245 atoms): 519 s on 60 vCPUs (Intel Xeon).", "r²SCAN+rVV10 single point of a slab in our DFT code, 2 runs (85 to 160 atoms): 205 to 228 s each on 16 vCPUs (Intel Xeon)."]}